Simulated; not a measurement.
{"formula": "P2O3", "space_group": "P2_1/c", "property": "band gap", "method": {"name": "HSE06, without phonons or spin–orbit coupling, but for the values that name the coupling", "program": "dft", "known_error": "In our tests on crystals other than halides to which it gave 4 to 6 eV, HSE06 missed 14 measured band gaps by 0.4 eV on average, nearly always too narrow, and 28 edges of absorption by as much, either way."}, "notes": ["HSE06's band edges were sought on its k-mesh, at points where the ground state's bands lie at or near their edges, and where its own levels pointed to a narrower gap. So a place that symmetry doesn't fix is usually taken from those bands, and is only rough.", "Coordinates of k are in the reciprocal axes of the conventional cell."], "values": {"band_gap_eV": 4.76, "gap_type": "indirect", "valence_top_at": "zone-boundary point k = (0.5, 0, 0)", "conduction_bottom_at": "near k = (0.32, 0, −0.47)", "least_direct_gap_eV": 4.88, "least_direct_gap_at": "near k = (0.38, 0.01, 0.26)", "band_gap_with_spin_orbit_eV": 4.76}, "structure": {"cell": {"a": 7.498, "b": 4.388, "c": 9.955, "beta": 116.11}, "sites": [["P", "4e", 0.017, 0.2131, 0.8609], ["P", "4e", 0.3947, 0.5438, 0.2886], ["O", "4e", 0.0904, 0.0028, 0.2922], ["O", "4e", 0.1889, 0.6554, 0.1433], ["O", "4e", 0.4723, 0.1511, 0.6823]], "relaxed_in": "r²SCAN+rVV10", "starting_structure": "a guess, made by putting other elements into another crystal's structure, and relaxing or resizing it with learned potentials"}, "ground_state": {"method": "r²SCAN+rVV10", "program": "dft", "energy_above_hull_meV_per_atom": 167, "band_gap_eV": 3.8, "magnetic_order": "none"}, "notes_on_the_results": {"notes": ["Spin–orbit coupling doesn't change the gap in r²SCAN on this structure, and so is taken not to change HSE06's.", "The remaining notes are on the crystal's structure and ground state.", "The crystal's relaxation began in space group P2_1/c with 40 atoms in the primitive cell, and ended within 0.03 Å of a smaller cell in that group."]}, "run_times": {"this_property": ["HSE06 single point with band energies (20 atoms, 30 k-points, bands at 6 k-points): 9 s on 16 vCPUs (AMD EPYC).", "r²SCAN single point (20 atoms, 36 k-points): 10 s on 4 vCPUs (Intel Xeon).", "r²SCAN single point (20 atoms, 140 k-points): 10 s on 16 vCPUs (Intel Xeon).", "r²SCAN single point with band energies, 3 runs (20 atoms, 36 k-points): from 3 s (bands at 32 k-points) to 8 s (bands at 85 k-points) on 16 vCPUs, summing to 17 s.", "r²SCAN+SOC single point with band energies (20 atoms, 36 k-points, with a search for the band edges over many further k-points): 7 s on 16 vCPUs (AMD EPYC).", "Together these used 12 vCPU-minutes.", "Of these, the runs added for a study of the band edges with spin–orbit coupling (methods run: r²SCAN, r²SCAN+SOC) used 9.7 vCPU-minutes.", "A calculation may also rest on runs that weren't added for it."]}}